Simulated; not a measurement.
{"material": "Fm-3m Co(110) on F-43m SiC(110)", "family": "metals on semiconductors and insulators", "design": {"substrate": "SiC", "film": "Co Fm-3m", "fit": 1}, "method": "One abrupt interface between two stoichiometric slabs in vacuum, at 0 K, with the film strained to the substrate. Indices are on the axes of each space group's standard setting. Each crystal was relaxed beforehand in r²SCAN+rVV10 in VASP. The learned potential PET-MAD ranked its faces and endings, and with D3 chose the arrangement, and but for magnetic metals and some other magnets set the film's thinning and inner displacements and each slab's far face, which DFT holds as they are. r²SCAN+rVV10 in our DFT code (PAW, 480 eV, dipole correction) relaxed up to 6 Å on each side of the interface, and the same atoms of each slab alone, for up to three pairs of endings. The values are those of the pair with the highest work of separation less the cost of its two cuts, which is the potential's less what the bare slabs gain in DFT. Band edges are those of the unstrained bulk crystals in HSE06, plus any spin–orbit shift from r²SCAN in VASP, lined up by the atoms' potentials in each slab's middle, and followed to the interface along any field there.", "check_against_measurements": {"summary": "The barriers were compared with published measurements on 249 pairs, whatever face was measured and with a pair's two barriers related by its measured gap, and were 0.45 eV off for electrons and 0.53 for holes (root mean square), with the largest misses on wide gaps. Their differences between two substrates under one metal beat predicting none, though for electrons only narrowly without the gaps of over 5 eV, but those between two metals on one substrate didn't: they were 0.44 eV off against 0.38, though 70% of those measured at 0.2 eV or more had the right sign. The works were compared with those of 62 pairs, mostly from liquid drops on ceramics or glass and then raised by 28% (the median by which the solid metals' calculated surface energies exceed their liquids' measured surface tensions), and were 0.76 J/m² too high on average, most of all on nitrides, SiC and diamond, and their differences were worse than predicting none (1.04 against 0.54 J/m²). The dipole is unchecked. Where two metals' barriers were calculated to differ by 0.65 eV or more, the measured difference was typically a third of that, so a ranking of metals is the calculation's, and may not hold in real contacts. The 25 electron barriers that were calculated at 0.6 eV or less, with 1.5 eV or more for holes, were 0.5 eV too low on average. About a fifth of the library was added after this comparison: most of its magnets, ordered alloys and semimetals, every crystal of over 24 atoms, and those with Pr, Nd or a noble gas. Eleven electron barriers with those metals, seven of them Cr's, were then 0.77 eV off, or 0.43 without Cr on BN, which was 2.2 eV too low. Three more were stopped unfinished.", "properties": {"electron barrier": {"bar": "missed, with an error in a change of substrate of 0.63 eV, against a bar of 0.40 and 1.31 for predicting no change", "least_change_taken_as_resolved": "0.65 eV"}, "hole barrier": {"bar": "missed, with an error in a change of substrate of 0.80 eV, against a bar of 0.40 and 1.71 for predicting no change", "least_change_taken_as_resolved": "0.8 eV"}}, "failed": {"a barrier's change between two metals on one substrate": "an error of 0.44 eV, against a bar of 0.40 and 0.38 for predicting no change", "work of separation": "an error in a change of 1.04 J/m², against a bar of 0.45 and 0.54 for predicting no change"}}, "known_limit": "Against measurements of liquid metals on crystals with a gap, this method's works of separation did worse than predicting no change. They are those of ideal, clean faces, and can be many times the measured ones, above all on diamond, SiC and nitrides. Our DFT code often warns that a k-mesh, which is shifted off Γ, lacks the crystal's symmetry. For 107 bulk crystals with that warning, the HSE06 gaps were within 0.1 eV of VASP's. Its effect on the slabs is untested.", "warnings": ["Nothing tests how far the two crystals would react in time, or whether this interface could be grown. Other faces, endings or oxygen contents can give very different values."], "caution": "Some of these results are doubtful; see the notes after them.", "substrate": {"formula": "SiC", "space_group": "F-43m", "lattice_lengths_A": [4.35, 4.35, 4.35], "face": "(110)", "cells_in_the_ending": 1, "outer_planes_before_relaxing": "SiC, SiC at 1.5 Å", "on_the_relaxed_bare_face": "each element's outermost atom lies at a depth of 0.0 Å for C and 0.2 Å for Si", "hse06_gap_eV": 2.22, "r2scan_rvv10_gap_without_spin_orbit_coupling_eV": 1.68, "spin_orbit_coupling_included": false, "bare_ionisation_energy_eV": 6.72, "bare_electron_affinity_eV": 4.49}, "film": {"formula": "Co", "space_group": "Fm-3m", "lattice_lengths_A": [3.502, 3.502, 3.502], "face": "(110)", "cells_in_the_ending": 1, "outer_planes_before_relaxing": "Co, Co at 1.2 Å, Co at 2.5 Å", "note": "The lattice lengths are the unstrained crystal's, and the bare levels the strained film's.", "bare_work_function_eV": 4.53}, "fit": "3 cells of Co(110) on 2 of SiC(110), with [1-1-2] along [001], in 26.8 Å² and 78 atoms; the film is strained by +1.4% and +1.4% in the plane and −1.6% along its normal", "values": {"electron_barrier_eV": 0.74, "hole_barrier_eV": 1.48, "work_of_separation_J_per_m2": 3.47, "shortest_distance_across_A": 1.99, "interface_dipole_eV": -0.71}, "standard_errors": {}, "definitions": {"electron_barrier_eV": "The substrate's conduction edge less the Fermi level.", "hole_barrier_eV": "The Fermi level less the substrate's valence edge.", "work_of_separation_J_per_m2": "The energy to part the interface into two relaxed slabs, with the film still strained.", "shortest_distance_across_A": "The shortest distance between an atom of the substrate and one of the film.", "interface_dipole_eV": "How far joining raises the film's levels against the substrate's, from where a common vacuum level puts them."}, "search": ["the learned potential PET-MAD, with D3's dispersion, relaxed 32 placings, and has a work of separation of 3.98 J/m² for this one", "SiC ends, before relaxing and in one cell of its face, in SiC, SiC at 1.5 Å", "the potential has no spin, and was given Ni in place of Co", "in the search, ferromagnetic Co kept its bulk's structure throughout"], "other_endings": [], "bonding": "shortest distance across 1.99 Å (Co–C, the film's atom first); contacts within 1.17 times their covalent radii and 0.7 Å of both atoms' shortest: Co–C 14.9 per nm² at 1.99–2.26 Å, Co–Si 18.7 per nm² at 2.23–2.74 Å", "structure": {"cell_A": [[0.0, 4.35, 0.0], [-6.152, 0.0, 0.0], [0.0, 0.0, 43.2]], "symbols": "Si C Si C Si C Si C Si C Si C Si C Si C Si C Si C Si C Si C Si C Si C Si C Si C Si C Si C Si C Si C Si C Si C Si C Si C Co Co Co Co Co Co Co Co Co Co Co Co Co Co Co Co Co Co Co Co Co Co Co Co Co Co Co Co Co Co", "substrate_atoms": 48, "positions_from_the_learned_potential_A": [[-1.54, 1.95, 7.11], [-3.08, 1.13, 6.88], [-3.08, 0.0, 8.35], [-1.54, 3.29, 8.38], [-1.54, 2.17, 9.95], [-3.08, 1.08, 9.93], [-3.08, 0.0, 11.47], [-1.54, 3.27, 11.47], [-1.54, 2.18, 13.01], [-3.08, 1.09, 13.01], [-3.08, 0.0, 14.55], [-1.54, 3.26, 14.55], [-1.54, 2.18, 16.08], [-3.08, 1.09, 16.08], [-3.08, 0.0, 17.62], [-1.54, 3.26, 17.62], [-1.54, 2.17, 19.16], [-3.08, 1.09, 19.15], [-3.07, 4.35, 20.68], [-1.54, 3.26, 20.7], [-1.55, 2.16, 22.26], [-3.08, 1.09, 22.21], [-3.13, 4.31, 23.72], [-1.54, 3.31, 23.7], [-4.62, 1.95, 7.11], [-0.0, 1.13, 6.88], [-0.0, 0.0, 8.35], [-4.62, 3.29, 8.38], [-4.62, 2.17, 9.95], [-0.0, 1.08, 9.93], [-0.0, 0.0, 11.47], [-4.62, 3.27, 11.47], [-4.61, 2.18, 13.01], [0.0, 1.09, 13.01], [-6.15, 0.0, 14.55], [-4.61, 3.26, 14.55], [-4.61, 2.18, 16.08], [-6.15, 1.09, 16.08], [-6.15, 0.0, 17.62], [-4.61, 3.26, 17.62], [-4.61, 2.17, 19.16], [-0.0, 1.09, 19.16], [-0.0, 4.34, 20.68], [-4.61, 3.27, 20.69], [-4.61, 2.17, 22.23], [-6.15, 1.12, 22.21], [-6.14, 4.34, 23.67], [-4.63, 3.23, 23.75], [-5.64, 0.69, 36.32], [-5.64, 2.87, 35.1], [-5.64, 0.69, 33.88], [-5.64, 2.87, 32.67], [-5.64, 0.69, 31.45], [-5.64, 2.87, 30.23], [-5.64, 0.69, 29.01], [-5.64, 2.87, 27.79], [-5.64, 0.69, 26.57], [-5.64, 2.87, 25.35], [-1.54, 2.14, 36.32], [-1.54, 4.32, 35.1], [-1.54, 2.14, 33.88], [-1.54, 4.32, 32.67], [-1.54, 2.14, 31.45], [-1.54, 4.32, 30.23], [-1.54, 2.14, 29.01], [-1.54, 4.32, 27.79], [-1.54, 2.14, 26.57], [-1.54, 4.32, 25.35], [-3.59, 3.59, 36.32], [-3.59, 1.42, 35.1], [-3.59, 3.59, 33.88], [-3.59, 1.42, 32.67], [-3.59, 3.59, 31.45], [-3.59, 1.42, 30.23], [-3.59, 3.59, 29.01], [-3.59, 1.42, 27.79], [-3.59, 3.59, 26.57], [-3.59, 1.42, 25.35]], "relaxed_positions_A": [[-1.54, 1.95, 7.11], [-3.08, 1.13, 6.88], [-3.08, 0.0, 8.35], [-1.54, 3.29, 8.38], [-1.54, 2.17, 9.95], [-3.08, 1.08, 9.93], [-3.08, 0.0, 11.47], [-1.54, 3.27, 11.47], [-1.54, 2.18, 13.01], [-3.08, 1.09, 13.01], [-3.08, 0.0, 14.55], [-1.54, 3.26, 14.55], [-1.54, 2.18, 16.08], [-3.08, 1.09, 16.08], [-3.08, 0.0, 17.62], [-1.54, 3.26, 17.62], [-1.52, 2.18, 19.17], [-3.05, 1.09, 19.16], [-3.03, 4.35, 20.7], [-1.5, 3.26, 20.72], [-1.47, 2.19, 22.29], [-3.01, 1.09, 22.24], [-3.06, 4.29, 23.75], [-1.39, 3.33, 23.78], [-4.62, 1.95, 7.11], [-0.0, 1.13, 6.88], [-0.0, 0.0, 8.35], [-4.62, 3.29, 8.38], [-4.62, 2.17, 9.95], [-0.0, 1.08, 9.93], [-0.0, 0.0, 11.47], [-4.62, 3.27, 11.47], [-4.61, 2.18, 13.01], [0.0, 1.09, 13.01], [-6.15, 0.0, 14.55], [-4.61, 3.26, 14.55], [-4.61, 2.18, 16.08], [-6.15, 1.09, 16.08], [-6.15, 0.0, 17.62], [-4.61, 3.26, 17.62], [-4.59, 2.18, 19.16], [0.02, 1.09, 19.17], [0.04, 4.35, 20.71], [-4.57, 3.27, 20.7], [-4.55, 2.17, 22.23], [-6.08, 1.11, 22.23], [-6.0, 4.45, 23.81], [-4.55, 3.18, 23.79], [-5.7, 0.71, 36.33], [-5.7, 2.88, 35.11], [-5.7, 0.71, 33.89], [-5.7, 2.88, 32.67], [-5.7, 0.71, 31.45], [-5.7, 2.88, 30.2], [-5.72, 0.7, 28.97], [-5.74, 2.87, 27.72], [-5.71, 0.63, 26.48], [-5.99, 2.55, 25.23], [-1.6, 2.16, 36.33], [-1.6, 4.33, 35.11], [-1.6, 2.16, 33.89], [-1.6, 4.33, 32.67], [-1.6, 2.16, 31.45], [-1.6, 4.34, 30.23], [-1.61, 2.17, 29.0], [-1.64, 4.36, 27.82], [-1.71, 2.15, 26.58], [-1.62, 4.39, 25.45], [-3.65, 3.61, 36.33], [-3.65, 1.43, 35.11], [-3.65, 3.61, 33.89], [-3.65, 1.43, 32.67], [-3.65, 3.61, 31.45], [-3.66, 1.43, 30.2], [-3.67, 3.62, 28.97], [-3.7, 1.48, 27.75], [-3.67, 3.72, 26.55], [-3.76, 1.72, 25.28]], "largest_force_eV_per_A": 0.058}, "notes_on_the_results": {"warnings": ["Alone, the slab of SiC has states deep in its gap, as a face that isn't fully reconstructed does. Its bare levels, the dipole and the work may therefore be far from a real surface's, and so may the line-up where the crystals hardly bond."]}, "run_times": ["structure search with the learned potential PET-MAD and D3 (78 atoms): 197 s on 16 vCPUs (AMD EPYC).", "r²SCAN+rVV10 potentials and edges of a bulk crystal in our DFT code (2 atoms): 6 s on 16 vCPUs (Intel Xeon).", "HSE06 band edges of a bulk crystal in our DFT code (2 atoms): 8 s on 16 vCPUs (Intel Xeon).", "r²SCAN+rVV10 relaxation of a slab in our DFT code, 3 runs (30 to 78 atoms): 75 to 2,602 s each on 16 vCPUs (Intel Xeon).", "r²SCAN+rVV10 single point of a slab in our DFT code, 3 runs (30 to 78 atoms): 51 to 371 s each on 16 vCPUs (AMD EPYC, Intel Xeon)."]}